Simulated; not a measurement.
{"material": "amorphous La₅₆Si₄₄ oxynitride with 27% N", "family": "silicate, aluminate and oxynitride glasses", "design": {"Al": 0, "Mg": 0, "Sr": 0, "La": 56, "Y": 0, "Sc": 0, "Ta": 0, "Ti": 0, "nitrogen": 27}, "nominal_atomic_percent": {"La": 22.26, "Si": 17.49, "O": 43.98, "N": 16.27}, "method": "One small cell of this glass, which a learned potential quenched from the melt. r²SCAN in the DFT code relaxed the atoms without spin, in a cell whose volume the potential had set, and HSE06 was run on the result. A gap lies between a cell's highest filled and lowest empty levels at Γ, so tail and defect states count. The formation energy is from the elements' crystals and O₂ and N₂ molecules, with no correction. The quench is many orders of magnitude faster than any real melt's, and the glass has no hydrogen or pores, so a deposited film may be denser or lighter. This composition may crystallise, unmix or lose nitrogen when it is really melted.", "check_against_measurements": "None of these values has been checked against measurements.", "atoms_in_the_cell": {"La": 19, "N": 13, "O": 37, "Si": 14}, "shows_crystalline_order": false, "formation_energy_ev_per_atom": -2.869, "r2scan_gap_ev": 3.149, "hse06_gap_ev": 4.093, "relaxation": {"converged": true, "steps": 7, "energy_change_ev": -0.138, "largest_force_left_ev_per_angstrom": 0.04}, "structure_from_the_learned_potential": {"cubic_cell_side_angstrom": 10.743, "positions_angstrom": {"La": [[10.031, 10.535, 6.129], [6.216, 1.025, 5.732], [9.92, 5.572, 0.889], [9.812, 6.584, 7.547], [2.587, 1.812, 6.759], [8.215, 2.234, 2.243], [3.254, 9.408, 4.679], [4.578, 2.578, 2.595], [1.948, 5.355, 5.248], [4.715, 9.511, 8.448], [5.728, 6.654, 6.83], [9.555, 2.338, 9.279], [6.542, 4.334, 9.607], [6.051, 5.93, 2.813], [10.576, 8.069, 3.411], [6.067, 9.909, 1.967], [2.287, 8.733, 0.806], [2.855, 5.15, 9.099], [8.774, 8.827, 10.312]], "N": [[0.626, 10.409, 2.514], [7.843, 6.745, 5.477], [1.82, 6.689, 3.06], [6.31, 3.652, 6.735], [4.502, 0.981, 9.427], [10.029, 1.628, 4.11], [8.883, 2.029, 6.624], [8.744, 4.06, 5.13], [1.453, 6.366, 7.453], [10.715, 1.96, 0.893], [4.47, 2.449, 4.968], [2.118, 9.027, 8.557], [0.389, 10.135, 10.467]], "O": [[6.562, 0.845, 3.532], [4.561, 8.327, 10.652], [2.769, 1.996, 0.731], [5.783, 5.91, 0.433], [6.698, 9.077, 6.383], [4.884, 5.729, 8.605], [2.309, 2.741, 9.012], [3.619, 7.86, 6.617], [6.527, 3.759, 2.586], [2.352, 6.353, 0.43], [8.899, 0.031, 1.166], [8.714, 5.89, 3.004], [0.591, 0.617, 7.981], [1.755, 2.194, 3.004], [4.439, 3.533, 10.303], [0.658, 3.305, 5.848], [8.63, 4.371, 7.947], [3.481, 4.086, 6.764], [4.887, 5.295, 5.002], [6.628, 10.221, 9.945], [6.228, 8.316, 3.904], [3.773, 4.863, 2.366], [6.997, 7.978, 1.002], [1.531, 0.427, 4.978], [10.405, 6.15, 5.028], [3.814, 9.696, 2.467], [4.189, 10.716, 6.379], [6.117, 1.429, 0.897], [6.635, 7.611, 9.126], [10.094, 9.115, 8.166], [8.732, 9.215, 4.636], [10.25, 7.832, 1.255], [8.617, 3.765, 0.176], [1.238, 8.607, 5.878], [7.215, 1.948, 9.25], [1.368, 4.269, 1.444], [9.351, 6.558, 9.709]], "Si": [[10.554, 0.231, 1.081], [0.695, 9.935, 8.835], [2.411, 5.604, 1.899], [8.882, 5.679, 4.618], [7.396, 8.373, 5.066], [9.922, 2.781, 5.352], [0.781, 0.972, 3.615], [5.927, 7.416, 10.588], [6.125, 1.02, 10.045], [7.99, 3.561, 6.649], [4.857, 3.848, 5.825], [1.402, 2.604, 1.441], [3.52, 2.234, 9.993], [2.03, 7.95, 7.209]]}}, "structure_relaxed_by_dft": {"cubic_cell_side_angstrom": 10.743, "positions_angstrom": {"La": [[10.064, 10.56, 6.108], [6.232, 1.02, 5.723], [9.999, 5.58, 0.899], [9.771, 6.625, 7.524], [2.613, 1.784, 6.769], [8.224, 2.245, 2.228], [3.258, 9.406, 4.679], [4.602, 2.561, 2.611], [1.898, 5.346, 5.249], [4.743, 9.46, 8.437], [5.687, 6.592, 6.819], [9.525, 2.339, 9.28], [6.54, 4.356, 9.634], [6.062, 5.936, 2.85], [10.571, 8.094, 3.424], [6.022, 9.901, 1.956], [2.293, 8.743, 0.809], [2.829, 5.131, 9.088], [8.809, 8.814, 10.32]], "N": [[0.637, 10.442, 2.502], [7.773, 6.721, 5.424], [1.804, 6.673, 3.048], [6.274, 3.675, 6.752], [4.499, 0.963, 9.4], [10.035, 1.661, 4.102], [8.836, 2.029, 6.627], [8.718, 4.068, 5.148], [1.398, 6.371, 7.439], [0.018, 1.971, 0.853], [4.447, 2.407, 5.008], [2.142, 9.011, 8.546], [0.415, 10.118, 10.458]], "O": [[6.531, 0.9, 3.515], [4.628, 8.359, 10.708], [2.823, 1.967, 0.738], [5.797, 5.925, 0.481], [6.655, 9.018, 6.446], [4.836, 5.78, 8.638], [2.292, 2.707, 9.027], [3.581, 7.809, 6.573], [6.524, 3.768, 2.594], [2.406, 6.375, 0.428], [8.929, 0.084, 1.101], [8.75, 5.859, 2.99], [0.607, 0.586, 7.957], [1.774, 2.226, 2.994], [4.433, 3.536, 10.259], [0.623, 3.297, 5.886], [8.585, 4.381, 7.96], [3.471, 4.099, 6.782], [4.869, 5.255, 4.976], [6.663, 10.224, 9.886], [6.155, 8.373, 3.949], [3.796, 4.857, 2.364], [7.04, 7.993, 1.042], [1.542, 0.454, 4.96], [10.374, 6.169, 5.047], [3.786, 9.714, 2.472], [4.187, 10.683, 6.398], [6.109, 1.403, 0.882], [6.689, 7.548, 9.171], [10.103, 9.099, 8.154], [8.684, 9.223, 4.706], [10.257, 7.845, 1.278], [8.625, 3.767, 0.152], [1.203, 8.619, 5.875], [7.191, 1.975, 9.258], [1.424, 4.266, 1.381], [9.476, 6.551, 9.723]], "Si": [[10.587, 0.255, 1.059], [0.714, 9.912, 8.821], [2.452, 5.616, 1.888], [8.865, 5.684, 4.611], [7.343, 8.374, 5.095], [9.89, 2.786, 5.368], [0.791, 1.008, 3.596], [5.975, 7.421, 10.633], [6.126, 1.006, 10.029], [7.952, 3.574, 6.657], [4.827, 3.827, 5.824], [1.448, 2.607, 1.413], [3.528, 2.223, 9.981], [2.014, 7.94, 7.192]]}}, "run_times": ["a learned potential's quench at 7 K/ps in LAMMPS, 4 melts to a run, 4 runs (400 atoms): 4,468 to 5,013 s each on 4 vCPUs (AMD EPYC).", "a learned potential's quench of 6 small cells in LAMMPS (78 atoms): 268 s on 4 vCPUs (AMD EPYC).", "r²SCAN relaxation, 6 runs (78 to 83 atoms): 42 to 89 s each on 16 vCPUs (AMD EPYC, Intel Xeon).", "r²SCAN single point, 6 runs (78 to 83 atoms): 6 to 15 s each on 16 vCPUs (AMD EPYC, Intel Xeon).", "HSE06 single point, 6 runs (78 to 83 atoms): 21 to 27 s each on 16 vCPUs (AMD EPYC)."]}